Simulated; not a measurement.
{"material": "R-3m NaScO₂(10-14) on C2/m Zn₂V₂O₇(021)", "family": "junctions of semiconductors and insulators", "design": {"substrate": "Zn2V2O7", "film": "NaScO2", "fit": 1}, "method": "One abrupt interface between two stoichiometric slabs in vacuum, at 0 K, with the film strained to the substrate. Indices are on the axes of each space group's standard setting. Each crystal was relaxed beforehand in r²SCAN+rVV10 in VASP. The learned potential PET-MAD ranked its faces and endings, and with D3 chose the arrangement, and but for magnetic metals and some other magnets set the film's thinning and inner displacements and each slab's far face, which DFT holds as they are. r²SCAN+rVV10 in our DFT code (PAW, 480 eV, dipole correction) relaxed up to 6 Å on each side of the interface, and the same atoms of each slab alone, for up to three pairs of endings. The values are those of the pair with the highest work of separation less the cost of its two cuts, which is the potential's less what the bare slabs gain in DFT. Band edges are those of the unstrained bulk crystals in HSE06, plus any spin–orbit shift from r²SCAN in VASP, lined up by the atoms' potentials in each slab's middle, and followed to the interface along any field there.", "check_against_measurements": {"summary": "The valence offsets were compared with published measurements on 103 pairs, whatever face was measured, and the conduction offsets on 40, many of them derived from measured gaps. They were 0.91 and 0.93 eV off (root mean square). Half of the valence offsets were within 0.38 eV, but 19 missed by over 1 eV, and the worst by 3.9 eV. Sorted afterwards, those with a face that is said to be made neutral by a partly filled plane, or with a warning of a field, did no better than predicting no change, and those with a gap of over 6 eV were about 1.2 eV off. The work and the dipole are unchecked. About a fifth of the library was added after this comparison: most of its magnets, ordered alloys and semimetals, every crystal of over 24 atoms, and those with Pr, Nd or a noble gas.", "properties": {"valence offset": {"bar": "missed, with a mean error in a change of 0.92 eV, against a bar of 0.35 and 1.76 for predicting no change", "least_change_taken_as_resolved": "0.95 eV"}, "conduction offset": {"bar": "missed, with a mean error in a change of 0.70 eV, against a bar of 0.35 and 1.42 for predicting no change", "least_change_taken_as_resolved": "0.95 eV"}}}, "known_limit": "Our DFT code often warns that a k-mesh, which is shifted off Γ, lacks the crystal's symmetry. For 107 bulk crystals with that warning, the HSE06 gaps were within 0.1 eV of VASP's. Its effect on the slabs is untested.", "warnings": ["Nothing tests how far the two crystals would react in time, or whether this interface could be grown. Other faces, endings or oxygen contents can give very different values."], "caution": "Some of these results are doubtful; see the notes after them.", "substrate": {"formula": "Zn2V2O7", "space_group": "C2/m", "lattice_lengths_A": [6.448, 8.465, 4.968], "face": "(021)", "cells_in_the_ending": 1, "outer_planes_before_relaxing": "O, O at 1.3 Å, ZnVO at 1.7 Å, O₂ at 2.1 Å", "on_the_relaxed_bare_face": "each element's outermost atom lies at a depth of 0.0 Å for O, 1.5 Å for V and 1.8 Å for Zn", "hse06_gap_eV": 3.45, "r2scan_rvv10_gap_without_spin_orbit_coupling_eV": 2.27, "spin_orbit_coupling_included": true, "bare_ionisation_energy_eV": 8.78, "bare_electron_affinity_eV": 5.33}, "film": {"formula": "NaScO2", "space_group": "R-3m", "lattice_lengths_A": [3.155, 3.155, 16.061], "face": "(10-14)", "cells_in_the_ending": 1, "outer_planes_before_relaxing": "NaScO₂, NaScO₂ at 2.4 Å", "on_the_relaxed_bare_face": "each element's outermost atom lies at a depth of 0.0 Å for Na, 0.0 Å for O and 0.2 Å for Sc", "note": "The lattice lengths are the unstrained crystal's, and the bare levels the strained film's.", "hse06_gap_eV": 5.79, "r2scan_rvv10_gap_without_spin_orbit_coupling_eV": 4.54, "spin_orbit_coupling_included": false, "bare_ionisation_energy_eV": 6.0, "bare_electron_affinity_eV": 0.22}, "fit": "4 cells of NaScO₂(10-14) on 2 of Zn₂V₂O₇(021), with [1-210] along [100], in 82.7 Å² and 260 atoms; the film is strained by +4.2% and −2.9% in the plane and +0.0% along its normal", "values": {"valence_offset_eV": 1.25, "conduction_offset_eV": 3.58, "work_of_separation_J_per_m2": 0.67, "shortest_distance_across_A": 1.93, "interface_dipole_eV": -1.53, "alignment": "staggered (type II), with the lower conduction edge in Zn₂V₂O₇ and the higher valence edge in NaScO₂"}, "standard_errors": {}, "definitions": {"valence_offset_eV": "The film's valence edge less the substrate's.", "conduction_offset_eV": "The film's conduction edge less the substrate's.", "work_of_separation_J_per_m2": "The energy to part the interface into two relaxed slabs, with the film still strained.", "shortest_distance_across_A": "The shortest distance between an atom of the substrate and one of the film.", "interface_dipole_eV": "How far joining raises the film's levels against the substrate's, from where a common vacuum level puts them."}, "search": ["the learned potential PET-MAD, with D3's dispersion, relaxed 32 placings, and has a work of separation of 0.75 J/m² for this one", "Zn₂V₂O₇ ends, before relaxing and in one cell of its face, in O, O at 1.3 Å, ZnVO at 1.7 Å, O₂ at 2.1 Å", "NaScO₂ ends, before relaxing and in one cell of its face, in NaScO₂, NaScO₂ at 2.4 Å"], "other_endings": [], "bonding": "shortest distance across 1.93 Å (O–Zn, the film's atom first); contacts within 1.17 times their covalent radii and 0.7 Å of both atoms' shortest: O–Zn 2.4 per nm² at 1.93–1.95 Å, Sc–O 3.6 per nm² at 2.15–2.68 Å, Na–O 3.6 per nm² at 2.36–2.50 Å, Na–V 1.2 per nm² at 3.18 Å", "structure": {"cell_A": [[6.448, 0.0, 0.0], [2.405, 12.829, 0.0], [0.0, 0.0, 50.4]], "symbols": "O O Zn V O O O V Zn O O O O Zn V O O O V Zn O O O O Zn V O O O V Zn O O O O Zn V O O O V Zn O O O O Zn V O O O V Zn O O O O Zn V O O O V Zn O O O O Zn V O O O V Zn O O O O Zn V O O O V Zn O O O O Zn V O O O V Zn O O O O Zn V O O O V Zn O O O O Zn V O O O V Zn O O O O Zn V O O O V Zn O O O Na Sc O O Na Sc O O Na Sc O O Na Sc O O Na Sc O O Na Sc O O Na Sc O O Na Sc O O Na Sc O O Na Sc O O Na Sc O O Na Sc O O Na Sc O O Na Sc O O Na Sc O O Na Sc O O Na Sc O O Na Sc O O Na Sc O O Na Sc O O Na Sc O O Na Sc O O Na Sc O O Na Sc O O Na Sc O O Na Sc O O Na Sc O O Na Sc O O Na Sc O O Na Sc O O Na Sc O O Na Sc O", "substrate_atoms": 132, "positions_from_the_learned_potential_A": [[3.03, 5.71, 6.82], [0.9, 4.73, 8.22], [1.15, 2.75, 8.63], [2.86, 5.23, 8.31], [1.68, 0.93, 8.27], [4.65, 5.16, 8.86], [2.96, 3.38, 8.58], [6.18, 5.83, 8.97], [4.2, 2.13, 9.18], [4.43, 0.21, 9.33], [6.05, 2.64, 9.79], [6.49, 5.94, 10.67], [3.97, 2.12, 11.24], [3.96, 0.01, 11.35], [6.18, 2.53, 11.53], [3.25, 4.93, 11.73], [1.44, 2.94, 11.71], [6.14, 0.97, 12.1], [3.08, 3.3, 12.18], [5.3, 5.78, 12.25], [5.49, 3.75, 12.57], [2.84, 0.04, 13.03], [3.22, 3.06, 13.85], [5.09, 5.76, 14.32], [5.25, 3.71, 14.63], [7.39, 6.2, 14.71], [6.45, 2.15, 14.88], [4.64, 0.15, 15.03], [7.27, 4.57, 15.18], [6.32, 0.52, 15.35], [2.02, 3.01, 15.43], [2.17, 0.96, 15.74], [4.04, 3.66, 16.21], [6.45, 0.26, 17.03], [1.87, 2.96, 17.5], [2.02, 0.92, 17.81], [4.17, 3.41, 17.89], [1.2, 5.77, 18.06], [5.85, 3.77, 18.21], [4.04, 1.78, 18.36], [1.08, 4.14, 18.53], [5.25, 0.22, 18.61], [3.38, 4.58, 18.92], [0.82, 0.87, 19.39], [1.2, 3.89, 20.21], [4.87, 0.2, 20.71], [3.09, 4.47, 21.01], [0.97, 0.56, 21.05], [4.28, 2.86, 21.39], [2.56, 0.83, 21.73], [5.15, 5.32, 21.46], [4.28, 1.26, 21.93], [6.33, 3.71, 21.69], [6.5, 1.63, 22.11], [1.65, 4.56, 22.48], [4.51, 1.12, 23.71], [6.24, 3.65, 23.77], [6.52, 1.45, 24.16], [1.82, 4.17, 24.13], [1.15, 0.01, 24.93], [3.59, 4.33, 23.85], [1.79, 2.59, 24.87], [5.09, 4.71, 24.53], [3.04, 0.94, 25.17], [1.44, 5.43, 25.2], [4.99, 4.13, 26.04], [7.45, 12.13, 6.82], [5.32, 11.15, 8.22], [5.58, 9.17, 8.63], [7.28, 11.65, 8.31], [6.11, 7.35, 8.27], [2.63, 11.57, 8.86], [7.39, 9.8, 8.58], [4.16, 12.24, 8.97], [2.17, 8.54, 9.18], [2.41, 6.63, 9.33], [4.03, 9.06, 9.79], [4.47, 12.35, 10.67], [1.95, 8.53, 11.24], [1.94, 6.42, 11.35], [4.15, 8.94, 11.53], [7.67, 11.34, 11.73], [5.87, 9.36, 11.71], [4.12, 7.39, 12.1], [7.51, 9.72, 12.18], [3.28, 12.19, 12.25], [3.47, 10.16, 12.57], [7.27, 6.46, 13.03], [7.65, 9.47, 13.85], [3.07, 12.17, 14.32], [3.22, 10.13, 14.63], [5.37, 12.62, 14.71], [4.43, 8.56, 14.88], [2.62, 6.57, 15.03], [5.25, 10.99, 15.18], [4.3, 6.93, 15.35], [6.45, 9.42, 15.43], [6.6, 7.38, 15.74], [2.02, 10.08, 16.21], [4.43, 6.68, 17.03], [6.3, 9.38, 17.5], [6.45, 7.33, 17.81], [2.15, 9.82, 17.89], [5.63, 12.18, 18.06], [3.83, 10.19, 18.21], [2.02, 8.19, 18.36], [5.5, 10.55, 18.53], [3.22, 6.63, 18.61], [7.8, 11.0, 18.92], [5.25, 7.28, 19.39], [5.63, 10.3, 20.21], [3.01, 6.55, 20.72], [7.57, 10.95, 20.93], [5.31, 6.96, 21.06], [2.29, 9.25, 21.15], [6.99, 7.25, 21.55], [3.08, 11.75, 21.19], [2.2, 7.67, 21.77], [4.15, 10.05, 21.39], [4.55, 8.16, 22.1], [6.89, 10.99, 22.74], [2.44, 7.58, 23.5], [3.9, 10.6, 23.24], [4.36, 8.11, 24.16], [6.82, 10.58, 24.34], [5.36, 6.44, 24.49], [8.31, 10.9, 25.14], [6.45, 8.91, 24.47], [3.71, 11.03, 24.78], [7.25, 7.18, 24.62], [5.61, 11.57, 25.14], [4.06, 9.48, 25.55], [5.28, 1.75, 43.54], [6.68, 3.6, 43.58], [0.46, 0.48, 43.34], [1.71, 5.43, 43.31], [0.48, 0.29, 41.33], [5.15, 2.1, 41.19], [4.95, 5.26, 41.23], [6.6, 3.89, 41.07], [4.97, 5.18, 39.09], [0.38, 0.57, 38.96], [6.62, 3.78, 38.96], [1.83, 2.39, 38.83], [6.68, 3.66, 36.83], [4.91, 5.47, 36.7], [5.11, 2.26, 36.7], [0.32, 0.86, 36.57], [5.16, 2.14, 34.57], [6.61, 3.94, 34.44], [0.37, 0.74, 34.44], [1.62, 5.75, 34.32], [0.42, 0.61, 32.31], [5.07, 2.41, 32.16], [4.87, 5.62, 32.17], [6.52, 4.21, 32.09], [4.9, 5.51, 30.09], [0.27, 0.89, 29.85], [6.54, 4.12, 29.94], [1.76, 2.63, 29.77], [6.65, 4.03, 27.94], [1.59, 5.83, 27.53], [5.0, 2.68, 27.65], [6.53, 1.36, 27.5], [2.06, 1.75, 43.54], [3.46, 3.6, 43.58], [3.68, 0.48, 43.34], [4.93, 5.43, 43.31], [3.71, 0.29, 41.33], [1.93, 2.1, 41.19], [1.72, 5.26, 41.23], [3.37, 3.89, 41.07], [1.74, 5.18, 39.09], [3.61, 0.57, 38.96], [3.4, 3.78, 38.96], [5.06, 2.39, 38.83], [3.45, 3.66, 36.83], [1.68, 5.47, 36.7], [1.89, 2.26, 36.7], [3.54, 0.86, 36.57], [1.94, 2.14, 34.57], [3.39, 3.94, 34.44], [3.59, 0.74, 34.44], [4.84, 5.75, 34.32], [3.65, 0.61, 32.31], [1.85, 2.41, 32.16], [1.65, 5.62, 32.18], [3.3, 4.21, 32.09], [1.67, 5.51, 30.12], [3.56, 0.89, 29.93], [3.3, 4.11, 29.91], [4.94, 2.7, 29.74], [3.24, 4.01, 27.92], [4.76, 5.89, 27.53], [1.69, 2.64, 27.68], [3.39, 1.33, 27.06], [4.87, 8.16, 43.54], [6.28, 10.02, 43.58], [6.5, 6.9, 43.34], [7.74, 11.84, 43.31], [6.52, 6.71, 41.33], [4.74, 8.52, 41.19], [4.54, 11.68, 41.23], [6.19, 10.31, 41.07], [4.56, 11.6, 39.09], [6.42, 6.99, 38.96], [6.21, 10.2, 38.96], [7.87, 8.8, 38.83], [6.27, 10.07, 36.83], [4.5, 11.88, 36.7], [4.7, 8.67, 36.7], [6.36, 7.28, 36.57], [4.75, 8.55, 34.57], [6.21, 10.36, 34.44], [6.41, 7.15, 34.44], [7.66, 12.17, 34.32], [6.46, 7.03, 32.31], [4.67, 8.84, 32.14], [4.47, 12.04, 32.17], [6.11, 10.64, 32.07], [4.51, 11.97, 30.07], [6.33, 7.31, 29.88], [6.15, 10.55, 29.88], [7.8, 9.12, 29.79], [6.2, 10.45, 27.85], [7.76, 12.18, 27.23], [4.58, 9.0, 27.64], [6.25, 7.71, 27.5], [1.65, 8.16, 43.54], [3.05, 10.02, 43.58], [3.27, 6.9, 43.34], [4.52, 11.84, 43.31], [3.3, 6.71, 41.33], [7.97, 8.52, 41.19], [7.76, 11.68, 41.23], [2.96, 10.31, 41.07], [7.78, 11.6, 39.09], [3.2, 6.99, 38.96], [2.99, 10.2, 38.96], [4.65, 8.8, 38.83], [3.04, 10.07, 36.83], [7.72, 11.88, 36.7], [7.92, 8.67, 36.7], [3.13, 7.28, 36.57], [7.97, 8.55, 34.57], [2.98, 10.36, 34.44], [3.19, 7.15, 34.44], [4.43, 12.17, 34.32], [3.24, 7.03, 32.31], [7.89, 8.84, 32.15], [7.69, 12.03, 32.17], [2.9, 10.64, 32.07], [7.72, 11.95, 30.1], [3.12, 7.32, 29.9], [2.94, 10.56, 29.89], [4.57, 9.15, 29.78], [2.94, 10.5, 27.88], [4.5, 12.23, 27.58], [7.83, 9.0, 27.76], [2.98, 7.7, 27.6]], "relaxed_positions_A": [[3.03, 5.71, 6.82], [0.9, 4.73, 8.22], [1.15, 2.75, 8.63], [2.86, 5.23, 8.31], [1.68, 0.93, 8.27], [4.65, 5.16, 8.86], [2.96, 3.38, 8.58], [6.18, 5.83, 8.97], [4.2, 2.13, 9.18], [4.43, 0.21, 9.33], [6.05, 2.64, 9.79], [6.49, 5.94, 10.67], [3.97, 2.12, 11.24], [3.96, 0.01, 11.35], [6.18, 2.53, 11.53], [3.25, 4.93, 11.73], [1.44, 2.94, 11.71], [6.14, 0.97, 12.1], [3.08, 3.3, 12.18], [5.3, 5.78, 12.25], [5.49, 3.75, 12.57], [2.84, 0.04, 13.03], [3.22, 3.06, 13.85], [5.09, 5.76, 14.32], [5.25, 3.71, 14.63], [7.39, 6.2, 14.71], [6.45, 2.15, 14.88], [4.64, 0.15, 15.03], [7.27, 4.57, 15.18], [6.32, 0.52, 15.35], [2.02, 3.01, 15.43], [2.17, 0.96, 15.74], [4.04, 3.66, 16.21], [6.45, 0.26, 17.03], [1.87, 2.96, 17.5], [2.02, 0.92, 17.81], [4.17, 3.41, 17.89], [1.2, 5.77, 18.06], [5.85, 3.77, 18.21], [4.04, 1.78, 18.36], [1.08, 4.14, 18.53], [5.25, 0.22, 18.61], [3.38, 4.58, 18.92], [0.82, 0.87, 19.39], [1.2, 3.89, 20.21], [4.87, 0.18, 20.7], [3.1, 4.51, 21.08], [0.97, 0.56, 21.06], [4.26, 2.84, 21.36], [2.55, 0.83, 21.73], [5.1, 5.3, 21.52], [4.28, 1.26, 21.92], [6.35, 3.75, 21.7], [6.48, 1.62, 22.1], [1.65, 4.56, 22.48], [4.5, 1.12, 23.7], [6.22, 3.67, 23.73], [6.52, 1.48, 24.2], [1.75, 4.21, 24.18], [1.2, 0.02, 24.86], [3.54, 4.26, 23.89], [1.71, 2.65, 24.96], [5.03, 4.67, 24.54], [3.03, 0.93, 25.16], [1.36, 5.49, 25.2], [5.02, 4.03, 26.03], [7.45, 12.13, 6.82], [5.32, 11.15, 8.22], [5.58, 9.17, 8.63], [7.28, 11.65, 8.31], [6.11, 7.35, 8.27], [2.63, 11.57, 8.86], [7.39, 9.8, 8.58], [4.16, 12.24, 8.97], [2.17, 8.54, 9.18], [2.41, 6.63, 9.33], [4.03, 9.06, 9.79], [4.47, 12.35, 10.67], [1.95, 8.53, 11.24], [1.94, 6.42, 11.35], [4.15, 8.94, 11.53], [7.67, 11.34, 11.73], [5.87, 9.36, 11.71], [4.12, 7.39, 12.1], [7.51, 9.72, 12.18], [3.28, 12.19, 12.25], [3.47, 10.16, 12.57], [7.27, 6.46, 13.03], [7.65, 9.47, 13.85], [3.07, 12.17, 14.32], [3.22, 10.13, 14.63], [5.37, 12.62, 14.71], [4.43, 8.56, 14.88], [2.62, 6.57, 15.03], [5.25, 10.99, 15.18], [4.3, 6.93, 15.35], [6.45, 9.42, 15.43], [6.6, 7.38, 15.74], [2.02, 10.08, 16.21], [4.43, 6.68, 17.03], [6.3, 9.38, 17.5], [6.45, 7.33, 17.81], [2.15, 9.82, 17.89], [5.63, 12.18, 18.06], [3.83, 10.19, 18.21], [2.02, 8.19, 18.36], [5.5, 10.55, 18.53], [3.22, 6.63, 18.61], [7.8, 11.0, 18.92], [5.25, 7.28, 19.39], [5.63, 10.3, 20.21], [3.07, 6.57, 20.71], [7.58, 10.94, 20.96], [5.29, 6.94, 21.06], [2.28, 9.25, 21.14], [6.98, 7.15, 21.47], [3.08, 11.75, 21.18], [2.16, 7.65, 21.75], [4.14, 10.04, 21.39], [4.65, 8.2, 22.08], [6.87, 10.98, 22.75], [2.49, 7.56, 23.39], [3.88, 10.6, 23.23], [4.29, 8.09, 24.11], [6.83, 10.55, 24.36], [5.17, 6.42, 24.63], [8.32, 10.91, 25.17], [6.52, 8.88, 24.47], [3.71, 11.02, 24.78], [6.82, 7.2, 25.44], [5.61, 11.51, 25.16], [4.08, 9.45, 25.52], [5.35, 1.71, 43.53], [6.75, 3.56, 43.56], [0.52, 0.44, 43.33], [1.77, 5.38, 43.3], [0.55, 0.25, 41.31], [5.22, 2.06, 41.18], [5.02, 5.22, 41.21], [6.67, 3.85, 41.06], [5.03, 5.14, 39.08], [0.45, 0.53, 38.95], [6.69, 3.74, 38.95], [1.9, 2.34, 38.82], [6.74, 3.62, 36.82], [4.97, 5.42, 36.69], [5.18, 2.22, 36.69], [0.39, 0.82, 36.56], [5.23, 2.09, 34.56], [6.68, 3.9, 34.43], [0.44, 0.7, 34.43], [1.69, 5.71, 34.3], [0.49, 0.57, 32.3], [5.13, 2.38, 32.18], [4.93, 5.58, 32.18], [6.59, 4.17, 32.06], [4.96, 5.48, 30.06], [0.33, 0.87, 29.86], [6.6, 4.09, 29.94], [1.81, 2.61, 29.74], [6.69, 4.01, 27.91], [1.76, 5.75, 27.6], [5.05, 2.63, 27.66], [6.6, 1.31, 27.48], [2.12, 1.71, 43.53], [3.53, 3.56, 43.56], [3.75, 0.44, 43.33], [5.0, 5.38, 43.3], [3.77, 0.25, 41.31], [2.0, 2.06, 41.18], [1.79, 5.22, 41.21], [3.44, 3.85, 41.06], [1.81, 5.14, 39.08], [3.67, 0.53, 38.95], [3.47, 3.74, 38.95], [5.13, 2.34, 38.82], [3.52, 3.62, 36.82], [1.75, 5.42, 36.69], [1.95, 2.22, 36.69], [3.61, 0.82, 36.56], [2.0, 2.09, 34.56], [3.46, 3.9, 34.43], [3.66, 0.7, 34.43], [4.91, 5.71, 34.3], [3.71, 0.57, 32.3], [1.9, 2.38, 32.17], [1.72, 5.58, 32.18], [3.36, 4.17, 32.06], [1.73, 5.48, 30.09], [3.61, 0.87, 29.95], [3.36, 4.07, 29.92], [5.0, 2.66, 29.73], [3.3, 3.99, 27.9], [4.83, 5.8, 27.58], [1.74, 2.63, 27.64], [3.44, 1.3, 27.03], [4.94, 8.12, 43.53], [6.34, 9.98, 43.56], [6.56, 6.86, 43.33], [7.81, 11.8, 43.3], [6.59, 6.66, 41.31], [4.81, 8.48, 41.18], [4.61, 11.63, 41.21], [6.26, 10.26, 41.06], [4.62, 11.55, 39.08], [6.49, 6.95, 38.95], [6.28, 10.16, 38.95], [7.94, 8.76, 38.82], [6.33, 10.03, 36.82], [4.56, 11.84, 36.69], [4.77, 8.63, 36.69], [6.43, 7.24, 36.56], [4.82, 8.51, 34.56], [6.27, 10.32, 34.43], [6.48, 7.11, 34.43], [7.73, 12.13, 34.3], [6.53, 6.99, 32.3], [4.75, 8.8, 32.16], [4.54, 12.01, 32.18], [6.19, 10.6, 32.03], [4.58, 11.92, 30.04], [6.43, 7.26, 29.9], [6.22, 10.52, 29.88], [7.89, 9.08, 29.76], [6.29, 10.37, 27.82], [7.78, 12.18, 27.25], [4.63, 9.02, 27.61], [6.41, 7.62, 27.28], [1.71, 8.12, 43.53], [3.12, 9.98, 43.56], [3.34, 6.86, 43.33], [4.59, 11.8, 43.3], [3.36, 6.66, 41.31], [8.04, 8.48, 41.18], [7.83, 11.63, 41.21], [3.03, 10.26, 41.06], [7.85, 11.55, 39.08], [3.26, 6.95, 38.95], [3.06, 10.16, 38.95], [4.72, 8.76, 38.82], [3.11, 10.03, 36.82], [7.79, 11.84, 36.69], [7.99, 8.63, 36.69], [3.2, 7.24, 36.56], [8.04, 8.51, 34.56], [3.05, 10.32, 34.43], [3.25, 7.11, 34.43], [4.5, 12.13, 34.3], [3.3, 6.99, 32.3], [7.96, 8.8, 32.16], [7.76, 12.0, 32.17], [2.98, 10.59, 32.03], [7.8, 11.9, 30.07], [3.21, 7.28, 29.92], [3.02, 10.54, 29.92], [4.67, 9.09, 29.73], [3.04, 10.46, 27.85], [4.54, 12.24, 27.59], [7.97, 9.02, 27.75], [3.09, 7.67, 27.59]], "largest_force_eV_per_A": 0.097}, "notes_on_the_results": {"warnings": ["The joined cell has rearranged, moving an atom of O in Zn₂V₂O₇ by 2.0 Å, and another search could end elsewhere."]}, "run_times": ["structure search with the learned potential PET-MAD and D3 (260 atoms): 1,077 s on 16 vCPUs (AMD EPYC).", "r²SCAN+rVV10 potentials and edges of a bulk crystal in our DFT code, 2 runs (4 to 11 atoms): 4 to 6 s each on 16 vCPUs (AMD EPYC).", "HSE06 band edges of a bulk crystal in our DFT code, 2 runs (4 to 11 atoms): 6 to 8 s each on 16 vCPUs (AMD EPYC).", "r²SCAN+rVV10 relaxation of a slab in our DFT code, 3 runs (128 to 260 atoms): 227 to 2,428 s each on 16 vCPUs (AMD EPYC, Intel Xeon).", "r²SCAN+rVV10 single point of a slab in our DFT code, 3 runs (128 to 260 atoms): 73 to 362 s each on 16 vCPUs (AMD EPYC, Intel Xeon)."]}